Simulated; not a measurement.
{"material": "R-3m Ti₈C₅(01-12) on Fm-3m MgO(100)", "family": "metals on semiconductors and insulators", "design": {"substrate": "MgO", "film": "Ti8C5", "fit": 1}, "method": "One abrupt interface between two stoichiometric slabs in vacuum, at 0 K, with the film strained to the substrate. Indices are on the axes of each space group's standard setting. Each crystal was relaxed beforehand in r²SCAN+rVV10 in VASP. The learned potential PET-MAD ranked its faces and endings, and with D3 chose the arrangement, and but for magnetic metals and some other magnets set the film's thinning and inner displacements and each slab's far face, which DFT holds as they are. r²SCAN+rVV10 in our DFT code (PAW, 480 eV, dipole correction) relaxed up to 6 Å on each side of the interface, and the same atoms of each slab alone, for up to three pairs of endings. The values are those of the pair with the highest work of separation less the cost of its two cuts, which is the potential's less what the bare slabs gain in DFT. Band edges are those of the unstrained bulk crystals in HSE06, plus any spin–orbit shift from r²SCAN in VASP, lined up by the atoms' potentials in each slab's middle, and followed to the interface along any field there.", "check_against_measurements": {"summary": "The barriers were compared with published measurements on 249 pairs, whatever face was measured and with a pair's two barriers related by its measured gap, and were 0.45 eV off for electrons and 0.53 for holes (root mean square), with the largest misses on wide gaps. Their differences between two substrates under one metal beat predicting none, though for electrons only narrowly without the gaps of over 5 eV, but those between two metals on one substrate didn't: they were 0.44 eV off against 0.38, though 70% of those measured at 0.2 eV or more had the right sign. The works were compared with those of 62 pairs, mostly from liquid drops on ceramics or glass and then raised by 28% (the median by which the solid metals' calculated surface energies exceed their liquids' measured surface tensions), and were 0.76 J/m² too high on average, most of all on nitrides, SiC and diamond, and their differences were worse than predicting none (1.04 against 0.54 J/m²). The dipole is unchecked. Where two metals' barriers were calculated to differ by 0.65 eV or more, the measured difference was typically a third of that, so a ranking of metals is the calculation's, and may not hold in real contacts. The 25 electron barriers that were calculated at 0.6 eV or less, with 1.5 eV or more for holes, were 0.5 eV too low on average. About a fifth of the library was added after this comparison: most of its magnets, ordered alloys and semimetals, every crystal of over 24 atoms, and those with Pr, Nd or a noble gas. Eleven electron barriers with those metals, seven of them Cr's, were then 0.77 eV off, or 0.43 without Cr on BN, which was 2.2 eV too low. Three more were stopped unfinished.", "properties": {"electron barrier": {"bar": "missed, with an error in a change of substrate of 0.63 eV, against a bar of 0.40 and 1.31 for predicting no change", "least_change_taken_as_resolved": "0.65 eV"}, "hole barrier": {"bar": "missed, with an error in a change of substrate of 0.80 eV, against a bar of 0.40 and 1.71 for predicting no change", "least_change_taken_as_resolved": "0.8 eV"}}, "failed": {"a barrier's change between two metals on one substrate": "an error of 0.44 eV, against a bar of 0.40 and 0.38 for predicting no change", "work of separation": "an error in a change of 1.04 J/m², against a bar of 0.45 and 0.54 for predicting no change"}}, "known_limit": "Against measurements of liquid metals on crystals with a gap, this method's works of separation did worse than predicting no change. They are those of ideal, clean faces, and can be many times the measured ones, above all on diamond, SiC and nitrides. Our DFT code often warns that a k-mesh, which is shifted off Γ, lacks the crystal's symmetry. For 107 bulk crystals with that warning, the HSE06 gaps were within 0.1 eV of VASP's. Its effect on the slabs is untested.", "warnings": ["Nothing tests how far the two crystals would react in time, or whether this interface could be grown. Other faces, endings or oxygen contents can give very different values."], "substrate": {"formula": "MgO", "space_group": "Fm-3m", "lattice_lengths_A": [4.185, 4.185, 4.185], "face": "(100)", "cells_in_the_ending": 1, "outer_planes_before_relaxing": "MgO, MgO at 2.1 Å", "on_the_relaxed_bare_face": "each element's outermost atom lies at a depth of 0.0 Å for O and 0.0 Å for Mg", "hse06_gap_eV": 6.69, "r2scan_rvv10_gap_without_spin_orbit_coupling_eV": 5.78, "spin_orbit_coupling_included": false, "bare_ionisation_energy_eV": 6.3, "bare_electron_affinity_eV": -0.39}, "film": {"formula": "Ti8C5", "space_group": "R-3m", "lattice_lengths_A": [6.117, 6.117, 14.826], "face": "(01-12)", "cells_in_the_ending": 1, "outer_planes_before_relaxing": "Ti₄C₃, Ti₄C₂ at 2.2 Å", "on_the_relaxed_bare_face": "each element's outermost atom lies at a depth of 0.0 Å for C and 0.1 Å for Ti", "note": "The lattice lengths are the unstrained crystal's, and the bare levels the strained film's.", "bare_work_function_eV": 4.09}, "fit": "1 cell of Ti₈C₅(01-12) on 4 of MgO(100), with [2-1-10] along [011], in 35.0 Å² and 111 atoms; the film is strained by −2.6% and −3.2% in the plane and +2.0% along its normal", "values": {"electron_barrier_eV": 2.3, "hole_barrier_eV": 4.39, "work_of_separation_J_per_m2": 2.43, "shortest_distance_across_A": 2.12, "interface_dipole_eV": 2.18}, "standard_errors": {"work_of_separation_J_per_m2": 0.01, "electron_barrier_eV": 0.26, "hole_barrier_eV": 0.26, "interface_dipole_eV": 0.18, "shortest_distance_across_A": 0.01}, "definitions": {"electron_barrier_eV": "The substrate's conduction edge less the Fermi level.", "hole_barrier_eV": "The Fermi level less the substrate's valence edge.", "work_of_separation_J_per_m2": "The energy to part the interface into two relaxed slabs, with the film still strained.", "shortest_distance_across_A": "The shortest distance between an atom of the substrate and one of the film.", "interface_dipole_eV": "How far joining raises the film's levels against the substrate's, from where a common vacuum level puts them.", "standard_errors": "Rough allowances for tied endings, a field in a slab, charge in r²SCAN's bands or a semimetal's gap on the k-mesh. They aren't statistical, and leave out the method's own error."}, "search": ["the learned potential PET-MAD, with D3's dispersion, relaxed 32 placings of 2 pairs of endings, and has a work of separation of 2.73 J/m² for this one", "MgO ends, before relaxing and in one cell of its face, in MgO, MgO at 2.1 Å", "Ti₈C₅ ends, before relaxing and in one cell of its face, in Ti₄C₃, Ti₄C₂ at 2.2 Å"], "other_endings": ["in the same DFT with Ti₈C₅ ending in Ti₄C₂, Ti₄C₃ at 2.2 Å, which ranks 0.01 J/m² behind: electron barrier 1.79 eV, hole barrier 4.91 eV, dipole +2.55 eV and work of separation 2.41 J/m², with a bare work function of 3.94 eV for Ti₈C₅ and Ti–O nearest across (its joined cell's furthest atom, of Ti, moved 0.12 Å; less sure, for a field in a slab)", "another pair of endings ties with the first, in this ranking or in the potential's alone, so its values could have come first"], "bonding": "shortest distance across 2.12 Å (Ti–O, the film's atom first); contacts within 1.17 times their covalent radii and 0.7 Å of both atoms' shortest: Ti–O 11.4 per nm² at 2.12–2.37 Å, C–Mg 8.6 per nm² at 2.23–2.25 Å", "structure": {"cell_A": [[5.918, 0.0, 0.0], [0.0, 5.918, 0.0], [0.0, 0.0, 43.2]], "symbols": "Mg O Mg O Mg O Mg O Mg O Mg O Mg O Mg O Mg O Mg O Mg O Mg O Mg O Mg O Mg O Mg O Mg O Mg O Mg O Mg O Mg O Mg O Mg O Mg O Mg O Mg O Mg O Mg O Mg O Mg O Mg O Mg O Mg O Mg O Mg O Mg O Ti Ti C C Ti Ti Ti Ti C C C Ti Ti Ti Ti C C Ti Ti Ti Ti C C C Ti Ti Ti Ti C C Ti Ti Ti Ti C C C Ti Ti", "substrate_atoms": 72, "positions_from_the_learned_potential_A": [[5.92, 5.92, 6.61], [1.48, 1.48, 6.59], [1.48, 1.48, 8.7], [5.92, 5.92, 8.72], [2.96, 2.96, 10.79], [1.48, 1.48, 10.81], [1.48, 1.48, 12.89], [0.0, 2.96, 12.89], [0.0, 0.0, 14.98], [1.48, 1.48, 14.98], [1.48, 1.48, 17.08], [2.96, 0.0, 17.08], [0.0, 5.92, 19.17], [1.48, 1.48, 19.16], [1.48, 1.48, 21.26], [0.0, 5.91, 21.26], [0.0, 0.03, 23.35], [1.49, 1.48, 23.31], [5.92, 2.96, 6.61], [1.48, 4.44, 6.59], [1.48, 4.44, 8.7], [5.92, 2.96, 8.72], [2.96, 5.92, 10.79], [1.48, 4.44, 10.81], [1.48, 4.44, 12.89], [0.0, 5.92, 12.89], [0.0, 2.96, 14.98], [1.48, 4.44, 14.98], [1.48, 4.44, 17.08], [2.96, 2.96, 17.08], [0.0, 2.96, 19.17], [1.48, 4.44, 19.16], [1.48, 4.44, 21.26], [0.0, 2.96, 21.26], [0.0, 2.93, 23.37], [1.49, 4.43, 23.35], [2.96, 5.92, 6.61], [4.44, 1.48, 6.59], [4.44, 1.48, 8.7], [2.96, 5.92, 8.72], [5.92, 2.96, 10.79], [4.44, 1.48, 10.81], [4.44, 1.48, 12.89], [2.96, 2.96, 12.89], [2.96, 0.0, 14.98], [4.44, 1.48, 14.98], [4.44, 1.48, 17.08], [5.92, 0.0, 17.08], [2.96, 5.92, 19.17], [4.44, 1.48, 19.16], [4.44, 1.48, 21.26], [2.96, 5.91, 21.26], [2.96, 0.03, 23.37], [4.44, 1.48, 23.31], [2.96, 2.96, 6.61], [4.44, 4.44, 6.59], [4.44, 4.44, 8.7], [2.96, 2.96, 8.72], [5.92, 5.92, 10.79], [4.44, 4.44, 10.81], [4.44, 4.44, 12.89], [2.96, 5.92, 12.89], [2.96, 2.96, 14.98], [4.44, 4.44, 14.98], [4.44, 4.44, 17.08], [5.92, 2.96, 17.08], [2.96, 2.96, 19.17], [4.44, 4.44, 19.16], [4.44, 4.44, 21.26], [2.96, 2.96, 21.26], [2.96, 2.93, 23.39], [4.44, 4.43, 23.35], [2.97, 2.92, 36.52], [2.97, 0.07, 36.39], [1.49, 1.51, 36.61], [4.44, 1.51, 36.61], [0.01, 2.94, 36.38], [0.01, 0.09, 36.45], [1.47, 1.48, 34.37], [4.47, 1.48, 34.36], [0.01, 2.97, 34.32], [2.97, 0.03, 34.33], [0.01, 0.02, 34.35], [4.46, 4.48, 34.25], [1.47, 4.48, 34.25], [0.01, 5.89, 32.23], [0.01, 3.0, 32.15], [4.45, 4.45, 32.14], [1.49, 4.45, 32.14], [2.97, 5.9, 32.14], [2.97, 3.01, 32.06], [4.43, 4.43, 30.03], [1.51, 4.42, 30.03], [2.97, 0.0, 29.95], [0.01, 2.96, 29.95], [2.97, 2.96, 29.95], [1.51, 1.5, 29.87], [4.42, 1.5, 29.87], [2.97, 2.91, 27.82], [2.97, 0.02, 27.79], [1.49, 1.47, 27.76], [4.45, 1.47, 27.76], [0.01, 2.93, 27.78], [0.01, 0.03, 27.72], [1.45, 1.44, 25.65], [4.48, 1.44, 25.65], [0.01, 2.98, 25.6], [2.96, 5.89, 25.59], [0.0, 5.91, 25.59], [4.48, 4.47, 25.5], [1.45, 4.47, 25.5]], "relaxed_positions_A": [[5.92, 5.92, 6.61], [1.48, 1.48, 6.59], [1.48, 1.48, 8.7], [5.92, 5.92, 8.72], [2.96, 2.96, 10.79], [1.48, 1.48, 10.81], [1.48, 1.48, 12.89], [0.0, 2.96, 12.89], [0.0, 0.0, 14.98], [1.48, 1.48, 14.98], [1.48, 1.48, 17.08], [2.96, 0.0, 17.08], [0.0, 5.91, 19.17], [1.48, 1.48, 19.17], [1.48, 1.47, 21.27], [0.0, 5.9, 21.28], [0.0, 0.03, 23.37], [1.49, 1.47, 23.34], [5.92, 2.96, 6.61], [1.48, 4.44, 6.59], [1.48, 4.44, 8.7], [5.92, 2.96, 8.72], [2.96, 5.92, 10.79], [1.48, 4.44, 10.81], [1.48, 4.44, 12.89], [0.0, 5.92, 12.89], [0.0, 2.96, 14.98], [1.48, 4.44, 14.98], [1.48, 4.44, 17.08], [2.96, 2.96, 17.08], [0.0, 2.96, 19.18], [1.48, 4.44, 19.17], [1.48, 4.43, 21.27], [0.0, 2.96, 21.27], [0.0, 2.92, 23.39], [1.49, 4.42, 23.39], [2.96, 5.92, 6.61], [4.44, 1.48, 6.59], [4.44, 1.48, 8.7], [2.96, 5.92, 8.72], [5.92, 2.96, 10.79], [4.44, 1.48, 10.81], [4.44, 1.48, 12.89], [2.96, 2.96, 12.89], [2.96, 0.0, 14.98], [4.44, 1.48, 14.98], [4.44, 1.48, 17.08], [5.92, 0.0, 17.08], [2.96, 5.91, 19.18], [4.44, 1.48, 19.17], [4.44, 1.47, 21.27], [2.96, 5.91, 21.27], [2.96, 0.02, 23.4], [4.44, 1.47, 23.34], [2.96, 2.96, 6.61], [4.44, 4.44, 6.59], [4.44, 4.44, 8.7], [2.96, 2.96, 8.72], [5.92, 5.92, 10.79], [4.44, 4.44, 10.81], [4.44, 4.44, 12.89], [2.96, 5.92, 12.89], [2.96, 2.96, 14.98], [4.44, 4.44, 14.98], [4.44, 4.44, 17.08], [5.92, 2.96, 17.08], [2.96, 2.96, 19.17], [4.44, 4.44, 19.17], [4.44, 4.43, 21.27], [2.96, 2.96, 21.27], [2.96, 2.91, 23.36], [4.43, 4.42, 23.39], [2.96, 2.95, 36.58], [2.96, 0.1, 36.45], [1.49, 1.54, 36.67], [4.44, 1.54, 36.67], [0.0, 2.98, 36.45], [0.0, 0.12, 36.51], [1.47, 1.52, 34.43], [4.46, 1.52, 34.43], [0.0, 3.0, 34.39], [2.96, 0.06, 34.39], [0.0, 0.05, 34.41], [4.46, 4.51, 34.32], [1.46, 4.51, 34.32], [0.0, 5.92, 32.29], [0.0, 3.03, 32.21], [4.44, 4.48, 32.2], [1.48, 4.48, 32.2], [2.96, 5.93, 32.2], [2.96, 3.04, 32.13], [4.42, 4.45, 30.09], [1.5, 4.45, 30.09], [2.96, 0.03, 30.01], [0.0, 2.98, 30.01], [2.96, 2.98, 30.01], [1.5, 1.52, 29.91], [4.43, 1.52, 29.91], [2.96, 2.93, 27.88], [2.96, 0.03, 27.83], [1.49, 1.49, 27.81], [4.44, 1.49, 27.81], [0.0, 2.93, 27.81], [0.0, 0.04, 27.77], [1.46, 1.45, 25.71], [4.47, 1.45, 25.71], [0.0, 2.98, 25.63], [2.96, 5.87, 25.64], [0.0, 5.9, 25.6], [4.48, 4.47, 25.51], [1.45, 4.47, 25.51]], "largest_force_eV_per_A": 0.037}, "run_times": ["structure search with the learned potential PET-MAD and D3 (111 atoms): 110 s on 16 vCPUs (Intel Xeon).", "r²SCAN+rVV10 potentials and edges of a bulk crystal in our DFT code (2 atoms): 6 s on 16 vCPUs (Intel Xeon).", "HSE06 band edges of a bulk crystal in our DFT code (2 atoms): 4 s on 16 vCPUs (AMD EPYC).", "r²SCAN+rVV10 relaxation of a slab in our DFT code (111 atoms): 1,166 s on 16 vCPUs (Intel Xeon).", "r²SCAN+rVV10 single point of a slab in our DFT code (111 atoms): 862 s on 16 vCPUs (AMD EPYC).", "r²SCAN+rVV10 relaxation of a slab in our DFT code, 4 runs (39 to 111 atoms): 52 to 265 s each on 16 vCPUs (AMD EPYC, Intel Xeon).", "r²SCAN+rVV10 single point of a slab in our DFT code, 4 runs (39 to 111 atoms): 37 to 164 s each on 16 vCPUs (AMD EPYC, Intel Xeon)."]}